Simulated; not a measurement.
{"series": "Ordered monolayers: R = 1H,1H,2H,2H-perfluorohexyl; R–COOH → RCOO* + ½ H₂", "what_changes": "the face", "about": "These values are gathered from the members' own records, and the series may have further members that aren't given here. A pair of members is compared in the methods that have both. The methods disagree on it if two put it in opposite orders, each by more than any stated margin, and it's otherwise too close to tell if one is within that margin. Signs are counted likewise. A percentage is null where the mean size is within the margin. Agreement between methods doesn't show that they're right.", "quantities": [{"quantity": "the energy of the equation, per molecule, in eV"}, {"quantity": "the change of work function, in eV", "methods_and_checks": ["Plane-wave PAW DFT in VASP 6.6.1, at 0 K with no vibrations. rev-vdW-DF2 relaxed the structures, and r²SCAN+rVV10, optB88-vdW and BEEF-vdW are single points on those. Each member's value is that of its density nearest to close packing, of up to three, leaving out any so crowded that a sparser layer is over 0.1 eV lower per molecule and lower even per area, and if possible any with an unbound molecule. Its note gives that density, which also moves its values. These calculations missed our marks against measured monolayers, as their changes of work function are off by 69 to 87%, mostly too negative, and their energies are unchecked. A second, harder search of 55 random layers found a packing over 0.1 eV lower for 3 of them, by up to 0.3 eV (16%). It moved their changes of work function, which depend strongly on the packing, by about 0.14 eV (12%) on average, and by up to 1.6 eV."], "members": [{"member": "bare Ag(111)", "note": "At 3.47 molecules per nm².", "rev-vdW-DF2": 1.4, "r²SCAN+rVV10": 1.47, "optB88-vdW": 1.45, "BEEF-vdW": 1.62}, {"member": "bare Al(111)", "note": "At 3.63 molecules per nm². This slab is thin: in single points with six more planes, three layers bound 0.05 to 0.14 eV (3 to 4%) more weakly, and their changes of work function were up to 0.1 eV (8%) more negative.", "rev-vdW-DF2": 0.29, "r²SCAN+rVV10": 0.18, "optB88-vdW": 0.34, "BEEF-vdW": 0.39}, {"member": "bare Au(111)", "note": "At 3.43 molecules per nm².", "rev-vdW-DF2": 1.0, "r²SCAN+rVV10": 1.14, "optB88-vdW": 1.07, "BEEF-vdW": 1.25}, {"member": "bare Co(0001)", "note": "At 3.17 molecules per nm².", "rev-vdW-DF2": -0.25, "r²SCAN+rVV10": -0.31, "optB88-vdW": -0.18, "BEEF-vdW": -0.08}, {"member": "bare Cu(100)", "note": "At 3.16 molecules per nm².", "rev-vdW-DF2": 0.66, "r²SCAN+rVV10": 0.64, "optB88-vdW": 0.65, "BEEF-vdW": 0.82}, {"member": "bare Cu(111)", "note": "At 3.04 molecules per nm².", "rev-vdW-DF2": 0.03, "r²SCAN+rVV10": -0.02, "optB88-vdW": 0.09, "BEEF-vdW": 0.19}, {"member": "bare Ir(111)", "note": "At 3.14 molecules per nm². ", "rev-vdW-DF2": 0.05, "r²SCAN+rVV10": 0.07, "optB88-vdW": 0.11, "BEEF-vdW": 0.21}, {"member": "bare Mo(110)", "note": "At 3.58 molecules per nm². A carboxylate has bent over, and binds through its carbon too, with two single C–O bonds. Its dipole is unlike the upright form's.", "rev-vdW-DF2": 0.8, "r²SCAN+rVV10": 0.74, "optB88-vdW": 0.87, "BEEF-vdW": 0.98}, {"member": "bare Ni(111)", "note": "At 3.21 molecules per nm².", "rev-vdW-DF2": 0.56, "r²SCAN+rVV10": 0.67, "optB88-vdW": 0.62, "BEEF-vdW": 0.76}, {"member": "bare NiAl(110)", "note": "At 3.46 molecules per nm².", "rev-vdW-DF2": -0.18, "r²SCAN+rVV10": -0.31, "optB88-vdW": -0.15, "BEEF-vdW": -0.08}, {"member": "bare Pt(111)", "note": "At 3.00 molecules per nm².", "rev-vdW-DF2": -0.08, "r²SCAN+rVV10": -0.07, "optB88-vdW": -0.04, "BEEF-vdW": 0.08}, {"member": "bare Rh(111)", "note": "At 3.22 molecules per nm².", "rev-vdW-DF2": 0.53, "r²SCAN+rVV10": 0.6, "optB88-vdW": 0.59, "BEEF-vdW": 0.73}, {"member": "bare Ru(0001)", "note": "At 3.17 molecules per nm².", "rev-vdW-DF2": 0.53, "r²SCAN+rVV10": 0.54, "optB88-vdW": 0.59, "BEEF-vdW": 0.72}, {"member": "bare RuAl(110)", "note": "At 3.19 molecules per nm².", "rev-vdW-DF2": 0.82, "r²SCAN+rVV10": 0.83, "optB88-vdW": 0.88, "BEEF-vdW": 0.98}, {"member": "bare Ta(110)", "note": "At 3.26 molecules per nm². A carboxylate has bent over, and binds through its carbon too, with two single C–O bonds. Its dipole is unlike the upright form's.", "rev-vdW-DF2": 0.38, "r²SCAN+rVV10": 0.23, "optB88-vdW": 0.44, "BEEF-vdW": 0.47}, {"member": "bare TiN(100)", "note": "At 3.20 molecules per nm².", "rev-vdW-DF2": 1.14, "r²SCAN+rVV10": 1.26, "optB88-vdW": 1.19, "BEEF-vdW": 1.28}, {"member": "bare W(110)", "note": "At 3.54 molecules per nm². A carboxylate has bent over, and binds through its carbon too, with two single C–O bonds. Its dipole is unlike the upright form's.", "rev-vdW-DF2": 0.79, "r²SCAN+rVV10": 0.7, "optB88-vdW": 0.87, "BEEF-vdW": 0.92}], "agreement": {"margin": 0.3, "all methods": {"on_each_member's_sign": {"agree": 10, "disagree": 0, "too_close_to_tell": 7}, "on_each_pair's_order": {"agree": 84, "disagree": 0, "too_close_to_tell": 52}}, "r²SCAN+rVV10 against rev-vdW-DF2": {"on_each_member's_sign": {"agree": 10, "disagree": 0, "too_close_to_tell": 7}, "on_each_pair's_order": {"agree": 86, "disagree": 0, "too_close_to_tell": 50}, "mean_difference": -0.00647, "mean_absolute_difference_as_percent_of_the_mean_size": 13.0, "mean_absolute_difference_in_changes_between_members_as_percent_of_their_mean_size": 18.7}, "optB88-vdW against rev-vdW-DF2": {"on_each_member's_sign": {"agree": 11, "disagree": 0, "too_close_to_tell": 6}, "on_each_pair's_order": {"agree": 90, "disagree": 0, "too_close_to_tell": 46}, "mean_difference": 0.0541, "mean_absolute_difference_as_percent_of_the_mean_size": 9.9, "mean_absolute_difference_in_changes_between_members_as_percent_of_their_mean_size": 3.6}, "BEEF-vdW against rev-vdW-DF2": {"on_each_member's_sign": {"agree": 11, "disagree": 0, "too_close_to_tell": 6}, "on_each_pair's_order": {"agree": 86, "disagree": 0, "too_close_to_tell": 50}, "mean_difference": 0.163, "mean_absolute_difference_as_percent_of_the_mean_size": 29.2, "mean_absolute_difference_in_changes_between_members_as_percent_of_their_mean_size": 8.8}}}]}